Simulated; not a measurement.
{"formula": "SrAu2S4", "space_group": "I4_1/a", "property": "phonon spectrum", "method": {"name": "harmonic phonons by finite displacements in r²SCAN", "program": "The DFT code for the forces and phonopy 4.13 for the interpolation, with our own scripts for the force constants and sums", "known_error": "In our tests of r²SCAN on insulators without moments, the highest optical frequency at Γ, without any longitudinal shift, was typically 1.3% from the measured one (91 crystals) and the entropy at 298 K 1.2% (62), with nine in ten within about 6 and 4%, but one soft polar mode was 30% too low."}, "notes": ["The force constants are from frozen waves at 4 distinct wavevectors, on a superlattice that is at least 14 Å across.", "The LO–TO splitting is from Born charges and ε∞ found by perturbation theory with r²SCAN.", "The sums over the modes are given whether or not the crystal survives to each temperature, and leave out anharmonicity and thermal expansion.", "An instability between the calculated wavevectors could be missed, as could a weak one to a uniform strain.", "The Debye temperature is that of a Debye spectrum with the same mean frequency, and can lie far from the usual one, which rests on the sound waves.", "The dispersion's lines are in the reciprocal axes of the conventional cell, and run from Γ up to the wave that doubles the primitive cell. A point with * is interpolated, which is least sure for the lowest branches, and can make a real mode imaginary. At ζ = 0 the longitudinal modes have their shift for that direction.", "Wavevectors q are in the reciprocal axes of the conventional cell.", "The values leave out spin–orbit coupling."], "values": {"has_imaginary_modes": false, "highest_frequency_cm-1": 369, "optical_frequencies_at_gamma_cm-1": [65, 71, 80, 86, 86, 95, 95, 95, 95, 95, 108, 113, 132, 132, 152, 156, 176, 176, 182, 198, 204, 204, 217, 276, 283, 283, 296, 317, 319, 319, 327, 328, 345, 345, 351, 354, 354, 365, 369], "frequencies_at_zone_boundary_cm-1": {"q = (1/2, 0, 1/2)": [42, 47, 50, 52, 63, 71, 78, 80, 86, 88, 98, 99, 102, 110, 114, 117, 131, 149, 165, 182, 184, 191, 192, 202, 205, 208, 276, 286, 294, 297, 303, 307, 321, 328, 333, 341, 343, 351, 360, 361, 364, 366], "q = (0, 0, 1)": [42, 42, 63, 63, 69, 69, 77, 77, 85, 85, 93, 93, 106, 106, 123, 123, 127, 127, 185, 185, 186, 186, 196, 196, 201, 201, 288, 288, 295, 295, 307, 307, 308, 308, 337, 337, 349, 349, 361, 361, 367, 367], "q = (1/2, 1/2, 0)": [43, 43, 55, 55, 66, 66, 81, 81, 87, 87, 89, 89, 104, 104, 123, 123, 140, 140, 171, 171, 192, 192, 198, 198, 204, 204, 278, 278, 300, 300, 301, 301, 327, 327, 335, 335, 353, 353, 355, 355, 367, 367]}, "dispersion_cm-1": {"(ζ, 0, 0)": {"ζ = 0": [0, 0, 0, 65, 71, 80, 86, 86, 95, 95, 95, 95, 102, 108, 113, 132, 132, 152, 156, 176, 176, 182, 198, 204, 211, 217, 276, 283, 283, 296, 317, 319, 322, 327, 328, 345, 345, 351, 354, 360, 365, 369], "ζ = 1/2*": [38, 43, 51, 57, 61, 74, 75, 78, 79, 91, 92, 94, 110, 113, 122, 123, 130, 143, 170, 174, 184, 190, 201, 202, 202, 208, 279, 285, 287, 294, 312, 315, 321, 321, 332, 340, 346, 354, 355, 359, 366, 367], "ζ = 1": [42, 42, 63, 63, 69, 69, 77, 77, 85, 85, 93, 93, 106, 106, 123, 123, 127, 127, 185, 185, 186, 186, 196, 196, 201, 201, 288, 288, 295, 295, 307, 307, 308, 308, 337, 337, 349, 349, 361, 361, 367, 367]}, "(ζ, ζ, 0)": {"ζ = 0": [0, 0, 0, 65, 71, 80, 86, 86, 95, 95, 95, 95, 102, 108, 113, 132, 132, 152, 156, 176, 176, 182, 198, 204, 211, 217, 276, 283, 283, 296, 317, 319, 322, 327, 328, 345, 345, 351, 354, 360, 365, 369], "ζ = 1/4*": [27, 32, 50, 59, 62, 76, 82, 83, 85, 88, 88, 99, 104, 110, 118, 126, 135, 150, 163, 172, 182, 187, 200, 202, 206, 212, 277, 281, 288, 295, 313, 315, 324, 326, 330, 341, 347, 352, 355, 358, 366, 368], "ζ = 1/2": [43, 43, 55, 55, 66, 66, 81, 81, 87, 87, 89, 89, 104, 104, 123, 123, 140, 140, 171, 171, 192, 192, 198, 198, 204, 204, 278, 278, 300, 300, 301, 301, 327, 327, 335, 335, 353, 353, 355, 355, 367, 367]}, "(0, 0, ζ)": {"ζ = 0": [0, 0, 0, 66, 71, 80, 86, 86, 95, 95, 95, 95, 95, 112, 113, 132, 132, 152, 156, 176, 176, 182, 198, 204, 204, 221, 276, 283, 283, 296, 317, 319, 319, 327, 328, 345, 345, 354, 354, 356, 365, 369], "ζ = 1/2*": [25, 25, 64, 70, 71, 77, 77, 78, 87, 88, 88, 100, 102, 102, 107, 130, 130, 149, 167, 181, 181, 185, 196, 202, 202, 212, 282, 285, 285, 296, 313, 313, 313, 321, 335, 340, 340, 357, 360, 362, 362, 367], "ζ = 1": [42, 42, 63, 63, 69, 69, 77, 77, 85, 85, 93, 93, 106, 106, 123, 123, 127, 127, 185, 185, 186, 186, 196, 196, 201, 201, 288, 288, 295, 295, 307, 307, 308, 308, 337, 337, 349, 349, 361, 361, 367, 367]}}, "density_of_states": {"bin_width_cm-1": 20, "percent_of_modes": [0, 2, 6, 8, 12, 7, 5, 2, 4, 8, 7, 0, 0, 2, 7, 6, 7, 9, 7]}, "mean_frequency_cm-1": 198, "mean_frequency_by_element_cm-1": {"Sr": 111, "Au": 115, "S": 262}, "debye_temperature_of_the_mean_frequency_K": 381, "widest_gap_cm-1": 55, "branch_groups": [{"branches": 26, "range_cm-1": [0, 221], "kinetic_energy_percent": {"Au": 41, "S": 36, "Sr": 23}}, {"branches": 16, "range_cm-1": [276, 369], "kinetic_energy_percent": {"S": 91}}], "zero_point_energy_meV_per_atom": 36.9, "vibrational_free_energy_meV_per_atom": {"50 K": 36, "100 K": 32, "200 K": 14, "298 K": -15, "600 K": -144, "1000 K": -375}, "vibrational_entropy_J_per_K_mol_atoms": {"50 K": 4.3, "100 K": 11.5, "200 K": 23.6, "298 K": 32.2, "600 K": 48.8, "1000 K": 61.3}, "isochoric_heat_capacity_J_per_K_mol_atoms": {"50 K": 7.2, "100 K": 13.9, "200 K": 20.5, "298 K": 22.7, "600 K": 24.3, "1000 K": 24.7}, "isochoric_specific_heat_at_298_K_J_per_g_K": 0.26, "mean_on_site_force_constant_N_per_m": {"Sr": 74, "Au": 235, "S": 145}, "rms_displacement_along_one_axis_at_298_K_Å": {"Sr": 0.112, "Au": 0.091, "S": 0.104}, "rms_displacement_along_one_axis_at_0_K_Å": {"Sr": 0.046, "Au": 0.033, "S": 0.051}, "rms_displacement_by_axis_at_298_K_Å": {"Sr": {"c": 0.103, "perpendicular to c": 0.116}, "Au": {"c": 0.075, "perpendicular to c": 0.097}, "S": {"c": 0.087, "perpendicular to c": 0.112}}}, "structure": {"origin_choice": 2, "cell": {"a": 7.261, "c": 12.067}, "sites": [["Sr", "4a", 0, 0.25, 0.125], ["Au", "8d", 0, 0, 0.5], ["S", "16f", 0.1467, 0.0317, 0.3251]], "relaxed_in": "r²SCAN", "starting_structure": "a guess, made by putting other elements into another crystal's structure, and relaxing or resizing it with learned potentials"}, "ground_state": {"method": "r²SCAN", "program": "dft", "energy_above_hull_meV_per_atom": 0, "magnetic_order": "none"}, "notes_on_the_results": {"notes": ["The optical frequencies at Γ are without the shift of the longitudinal modes, which takes none above the highest.", "The zone's boundary is listed only where a wave doubles the cell. The softest mode there has 45% of its kinetic energy on Au, 27% on S and 27% on Sr, and moves the atoms mostly perpendicular to c. Au moves furthest.", "The remaining notes are on the crystal's structure and ground state.", "At its size, the gap in r²SCAN is typically 20 to 40% too narrow, by our tests, and can be under half the real one."]}, "run_times": {"this_property": ["r²SCAN single point (14 atoms, 6×6×6 k-mesh): 22 s on 4 vCPUs (AMD EPYC).", "r²SCAN single point, 55 runs: from 22 s (14 atoms, 6×6×6 k-mesh) to 72 s (28 atoms, 108 k-points) on 16 vCPUs (AMD EPYC), summing to 46 min.", "r²SCAN DFPT permittivity and Born charges with their ground state (14 atoms, 75 k-points, further k-points of its own for the field's response): 24 s on 16 vCPUs (AMD EPYC).", "phonopy, phonon spectrum and thermal properties from given force constants (14 atoms): 4 s on 4 vCPUs (AMD EPYC).", "phonopy, phonon density of states from given force constants (14 atoms): 2 s on 4 vCPUs (AMD EPYC).", "phonopy, phonon dispersion from given force constants (14 atoms): 2 s on 4 vCPUs (AMD EPYC).", "Together these used 12 vCPU-hours."]}}